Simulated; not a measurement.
{"series": "Pt in place of Ir at the dislocations of Ir", "what_changes": "the dislocation", "about": "These values are gathered from the members' own records, and the series may have further members that aren't given here. A pair of members is compared in the methods that have both. The methods disagree on it if two put it in opposite orders, each by more than any stated margin, and it's otherwise too close to tell if one is within that margin. Signs are counted likewise. A percentage is null where the mean size is within the margin. Agreement between methods doesn't show that they're right.", "quantities": [{"quantity": "the binding energy at the best place found, in eV (positive for attraction)", "methods_and_checks": ["Plane-wave PAW DFT, on periodic arrays of dislocations 1 to 4 nm apart. PBEsol relaxed the structures, or RPBE those of Fe, Co and Ni, and the other methods are single points. This kind of calculation narrowly missed its check against measurements. r²SCAN gave 9 of 13 bindings within a factor of 1.5 (median error 18%), while H in Al, N in Fe, O in Ta and Ag in Al were 36 to 70% too weak. Differences between like cases had 13 of 16 signs right, but a median error of 53%, where 50% was allowed. That covers only the hosts Al, Fe, Ni, Cu, Ag, Ta and W."], "members": [{"member": "1/2⟨110⟩ 60° dislocation", "PBEsol": 0.3}, {"member": "1/2⟨110⟩ edge dislocation"}]}]}